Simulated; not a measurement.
{"material": "Im-3m W(111) on Pmn2₁ Ag₃AsS₄(010)", "family": "metals on semiconductors and insulators", "design": {"substrate": "Ag3AsS4", "film": "W", "fit": 1}, "method": "One abrupt interface between two stoichiometric slabs in vacuum, at 0 K, with the film strained to the substrate. Indices are on the axes of each space group's standard setting. Each crystal was relaxed beforehand in r²SCAN+rVV10 in VASP. The learned potential PET-MAD ranked its faces and endings, and with D3 chose the arrangement, and but for magnetic metals and some other magnets set the film's thinning and inner displacements and each slab's far face, which DFT holds as they are. r²SCAN+rVV10 in our DFT code (PAW, 480 eV, dipole correction) relaxed up to 6 Å on each side of the interface, and the same atoms of each slab alone, for up to three pairs of endings. The values are those of the pair with the highest work of separation less the cost of its two cuts, which is the potential's less what the bare slabs gain in DFT. Band edges are those of the unstrained bulk crystals in HSE06, plus any spin–orbit shift from r²SCAN in VASP, lined up by the atoms' potentials in each slab's middle, and followed to the interface along any field there.", "check_against_measurements": {"summary": "The barriers were compared with published measurements on 249 pairs, whatever face was measured and with a pair's two barriers related by its measured gap, and were 0.45 eV off for electrons and 0.53 for holes (root mean square), with the largest misses on wide gaps. Their differences between two substrates under one metal beat predicting none, though for electrons only narrowly without the gaps of over 5 eV, but those between two metals on one substrate didn't: they were 0.44 eV off against 0.38, though 70% of those measured at 0.2 eV or more had the right sign. The works were compared with those of 62 pairs, mostly from liquid drops on ceramics or glass and then raised by 28% (the median by which the solid metals' calculated surface energies exceed their liquids' measured surface tensions), and were 0.76 J/m² too high on average, most of all on nitrides, SiC and diamond, and their differences were worse than predicting none (1.04 against 0.54 J/m²). The dipole is unchecked. Where two metals' barriers were calculated to differ by 0.65 eV or more, the measured difference was typically a third of that, so a ranking of metals is the calculation's, and may not hold in real contacts. The 25 electron barriers that were calculated at 0.6 eV or less, with 1.5 eV or more for holes, were 0.5 eV too low on average. About a fifth of the library was added after this comparison: most of its magnets, ordered alloys and semimetals, every crystal of over 24 atoms, and those with Pr, Nd or a noble gas. Eleven electron barriers with those metals, seven of them Cr's, were then 0.77 eV off, or 0.43 without Cr on BN, which was 2.2 eV too low. Three more were stopped unfinished.", "properties": {"electron barrier": {"bar": "missed, with an error in a change of substrate of 0.63 eV, against a bar of 0.40 and 1.31 for predicting no change", "least_change_taken_as_resolved": "0.65 eV"}, "hole barrier": {"bar": "missed, with an error in a change of substrate of 0.80 eV, against a bar of 0.40 and 1.71 for predicting no change", "least_change_taken_as_resolved": "0.8 eV"}}, "failed": {"a barrier's change between two metals on one substrate": "an error of 0.44 eV, against a bar of 0.40 and 0.38 for predicting no change", "work of separation": "an error in a change of 1.04 J/m², against a bar of 0.45 and 0.54 for predicting no change"}}, "known_limit": "Against measurements of liquid metals on crystals with a gap, this method's works of separation did worse than predicting no change. They are those of ideal, clean faces, and can be many times the measured ones, above all on diamond, SiC and nitrides.", "warnings": ["Nothing tests how far the two crystals would react in time, or whether this interface could be grown. Other faces, endings or oxygen contents can give very different values."], "caution": "Some of these results are doubtful; see the notes after them.", "substrate": {"formula": "Ag3AsS4", "space_group": "Pmn2_1", "lattice_lengths_A": [7.725, 6.966, 6.558], "face": "(010)", "cells_in_the_ending": 1, "outer_planes_before_relaxing": "S₂, Ag₂ at 0.3 Å, AgAsS at 1.2 Å, S at 1.7 Å", "on_the_relaxed_bare_face": "each element's outermost atom lies at a depth of 0.0 Å for S, 0.9 Å for Ag and 1.1 Å for As", "hse06_gap_eV": 1.59, "r2scan_rvv10_gap_without_spin_orbit_coupling_eV": 0.87, "spin_orbit_coupling_included": true, "bare_ionisation_energy_eV": 6.25, "bare_electron_affinity_eV": 4.66}, "film": {"formula": "W", "space_group": "Im-3m", "lattice_lengths_A": [3.159, 3.159, 3.159], "face": "(111)", "cells_in_the_ending": 1, "outer_planes_before_relaxing": "W, W at 0.9 Å, W at 1.8 Å, W at 2.7 Å", "note": "The lattice lengths are the unstrained crystal's, and the bare levels the strained film's.", "bare_work_function_eV": 4.28}, "fit": "6 cells of W(111) on 2 of Ag₃AsS₄(010), with [1-21] along [100], in 101.3 Å² and 206 atoms; the film is strained by −0.2% and −2.1% in the plane and +1.1% along its normal", "values": {"electron_barrier_eV": 0.92, "hole_barrier_eV": 0.67, "work_of_separation_J_per_m2": 3.06, "shortest_distance_across_A": 2.28, "interface_dipole_eV": -1.29}, "standard_errors": {}, "definitions": {"electron_barrier_eV": "The substrate's conduction edge less the Fermi level.", "hole_barrier_eV": "The Fermi level less the substrate's valence edge.", "work_of_separation_J_per_m2": "The energy to part the interface into two relaxed slabs, with the film still strained.", "shortest_distance_across_A": "The shortest distance between an atom of the substrate and one of the film.", "interface_dipole_eV": "How far joining raises the film's levels against the substrate's, from where a common vacuum level puts them."}, "search": ["the learned potential PET-MAD, with D3's dispersion, relaxed 32 placings, and has a work of separation of 3.22 J/m² for this one", "Ag₃AsS₄ ends, before relaxing and in one cell of its face, in S₂, Ag₂ at 0.3 Å, AgAsS at 1.2 Å, S at 1.7 Å"], "other_endings": [], "bonding": "shortest distance across 2.28 Å (W–S, the film's atom first); contacts within 1.17 times their covalent radii and 0.7 Å of both atoms' shortest: W–S 13.8 per nm² at 2.28–2.62 Å, W–Ag 16.8 per nm² at 2.78–3.31 Å, W–As 1.0 per nm² at 3.00 Å", "structure": {"cell_A": [[0.0, 7.725, 0.0], [-13.116, 0.0, 0.0], [0.0, 0.0, 51.84]], "symbols": "S S Ag Ag As S Ag S S Ag S As Ag Ag S S S S Ag Ag As S Ag S S Ag S As Ag Ag S S S S Ag Ag As S Ag S S Ag S As Ag Ag S S S S Ag Ag As S Ag S S Ag S As Ag Ag S S S S Ag Ag As S Ag S S Ag S As Ag Ag S S S S Ag Ag As S Ag S S Ag S As Ag Ag S S S S Ag Ag As S Ag S S Ag S As Ag Ag S S S S Ag Ag As S Ag S S Ag S As Ag Ag S S W W W W W W W W W W W W W W W W W W W W W W W W W W W W W W W W W W W W W W W W W W W W W W W W W W W W W W W W W W W W W W W W W W W W W W W W W W W W W W", "substrate_atoms": 128, "positions_from_the_learned_potential_A": [[-0.45, 2.11, 6.8], [-0.45, 5.63, 6.81], [-2.66, 1.76, 7.77], [-2.66, 5.95, 7.77], [-6.34, 3.87, 7.93], [-4.15, 3.86, 7.87], [-0.17, 0.01, 8.22], [-4.08, 0.0, 8.74], [-0.66, 3.86, 9.97], [-3.27, 3.86, 10.28], [-0.9, 7.72, 10.67], [-3.09, 7.72, 10.71], [-6.22, 2.12, 11.47], [-6.22, 5.61, 11.47], [-3.77, 1.78, 11.78], [-3.77, 5.94, 11.78], [-0.49, 2.08, 13.9], [-0.49, 5.64, 13.9], [-2.94, 1.75, 14.21], [-2.94, 5.98, 14.21], [-6.37, 3.86, 15.01], [-4.19, 3.86, 15.01], [-0.02, 0.0, 15.27], [-4.0, 0.0, 15.65], [-0.73, 3.86, 17.0], [-3.3, 3.86, 17.38], [-0.91, 0.0, 17.63], [-3.09, 0.0, 17.64], [-6.22, 2.12, 18.44], [-6.22, 5.61, 18.44], [-3.77, 1.78, 18.74], [-3.77, 5.94, 18.74], [-0.49, 2.08, 20.87], [-0.49, 5.64, 20.87], [-2.94, 1.75, 21.18], [-2.94, 5.98, 21.18], [-6.37, 3.86, 21.97], [-4.19, 3.86, 21.98], [-0.02, 0.0, 22.23], [-4.0, 0.0, 22.61], [-0.73, 3.86, 23.96], [-3.3, 3.86, 24.35], [-0.91, 0.0, 24.6], [-3.09, 0.0, 24.61], [-6.22, 2.12, 25.4], [-6.22, 5.61, 25.4], [-3.77, 1.78, 25.71], [-3.77, 5.94, 25.71], [-0.49, 2.08, 27.84], [-0.49, 5.64, 27.84], [-2.88, 1.64, 28.17], [-2.93, 6.4, 28.21], [-6.2, 3.85, 28.81], [-4.05, 3.95, 28.41], [-12.73, 0.01, 28.95], [-4.06, 0.32, 29.87], [-1.7, 3.5, 32.1], [-3.68, 4.32, 30.88], [-0.88, 7.48, 31.24], [-3.09, 6.86, 31.51], [-7.96, 2.36, 32.4], [-8.11, 5.01, 33.16], [-4.71, 1.79, 33.06], [-4.59, 5.3, 33.57], [-7.01, 2.11, 6.8], [-7.01, 5.63, 6.81], [-9.21, 1.76, 7.77], [-9.22, 5.95, 7.77], [-12.9, 3.87, 7.93], [-10.71, 3.86, 7.87], [-6.73, 0.01, 8.22], [-10.64, 0.0, 8.74], [-7.22, 3.86, 9.97], [-9.83, 3.86, 10.28], [-7.46, 7.72, 10.67], [-9.65, 7.72, 10.71], [-12.78, 2.12, 11.47], [-12.78, 5.61, 11.47], [-10.33, 1.78, 11.78], [-10.33, 5.94, 11.78], [-7.05, 2.08, 13.9], [-7.05, 5.64, 13.9], [-9.5, 1.75, 14.21], [-9.5, 5.98, 14.21], [-12.93, 3.86, 15.01], [-10.74, 3.86, 15.01], [-6.58, 0.0, 15.27], [-10.56, 0.0, 15.65], [-7.28, 3.86, 17.0], [-9.86, 3.86, 17.38], [-7.47, 0.0, 17.63], [-9.65, 0.0, 17.64], [-12.78, 2.12, 18.44], [-12.78, 5.61, 18.44], [-10.33, 1.78, 18.74], [-10.33, 5.94, 18.74], [-7.05, 2.08, 20.87], [-7.05, 5.64, 20.87], [-9.5, 1.75, 21.18], [-9.5, 5.98, 21.18], [-12.93, 3.86, 21.97], [-10.74, 3.86, 21.98], [-6.58, 0.0, 22.23], [-10.56, 0.0, 22.61], [-7.28, 3.86, 23.96], [-9.86, 3.86, 24.35], [-7.47, 0.0, 24.6], [-9.65, 0.0, 24.61], [-12.78, 2.12, 25.4], [-12.78, 5.61, 25.4], [-10.33, 1.78, 25.71], [-10.33, 5.94, 25.71], [-7.05, 2.08, 27.84], [-7.05, 5.64, 27.84], [-9.53, 2.02, 28.1], [-9.49, 5.41, 28.07], [-0.08, 3.86, 29.16], [-10.89, 3.77, 29.21], [-6.42, 7.66, 29.2], [-10.22, 7.55, 29.28], [-6.46, 3.92, 30.99], [-10.25, 3.9, 31.53], [-7.66, 7.44, 31.87], [-9.81, 0.46, 31.31], [-1.58, 1.18, 33.15], [-0.29, 5.48, 32.64], [-11.7, 2.01, 33.05], [-10.9, 6.37, 32.78], [-8.15, 7.53, 45.04], [-10.34, 1.1, 44.29], [-8.15, 2.38, 43.48], [-5.97, 3.67, 42.52], [-10.34, 1.1, 41.59], [-8.15, 2.39, 40.67], [-8.16, 7.54, 39.74], [-10.35, 1.1, 38.82], [-8.16, 2.39, 37.94], [-8.17, 7.53, 37.01], [-10.32, 1.08, 36.09], [-8.18, 2.38, 35.23], [-8.06, 7.65, 34.25], [-12.52, 7.53, 45.04], [-1.59, 1.1, 44.29], [-12.52, 2.38, 43.48], [-10.34, 3.67, 42.52], [-1.59, 1.1, 41.59], [-12.53, 2.39, 40.67], [-12.53, 7.54, 39.74], [-1.6, 1.09, 38.83], [-12.53, 2.39, 37.93], [-12.5, 7.54, 36.95], [-1.6, 1.09, 36.06], [-12.58, 2.42, 35.23], [-12.39, 7.59, 34.28], [-10.34, 3.66, 45.04], [-12.52, 4.96, 44.29], [-10.34, 6.24, 43.48], [-8.15, 7.53, 42.52], [-12.52, 4.96, 41.59], [-10.34, 6.25, 40.67], [-10.34, 3.68, 39.74], [-12.53, 4.97, 38.81], [-10.34, 6.24, 37.92], [-10.35, 3.69, 36.97], [-12.52, 4.98, 36.02], [-10.26, 6.25, 35.12], [-10.33, 3.58, 34.33], [-3.78, 7.53, 45.04], [-5.96, 1.1, 44.29], [-3.78, 2.38, 43.48], [-1.59, 3.67, 42.52], [-5.97, 1.1, 41.59], [-3.78, 2.39, 40.67], [-3.78, 7.54, 39.74], [-5.96, 1.1, 38.82], [-3.78, 2.39, 37.92], [-3.79, 7.52, 36.95], [-5.98, 1.07, 36.1], [-3.74, 2.33, 35.2], [-3.88, 7.5, 34.21], [-1.59, 3.66, 45.04], [-3.78, 4.96, 44.29], [-1.59, 6.24, 43.48], [-12.52, 7.53, 42.52], [-3.78, 4.96, 41.59], [-1.6, 6.25, 40.67], [-1.6, 3.68, 39.74], [-3.79, 4.97, 38.81], [-1.6, 6.26, 37.88], [-1.6, 3.69, 37.04], [-3.76, 4.95, 35.96], [-1.55, 6.31, 35.14], [-1.6, 3.74, 34.38], [-5.96, 3.66, 45.04], [-8.15, 4.96, 44.29], [-5.97, 6.24, 43.48], [-3.78, 7.53, 42.52], [-8.15, 4.96, 41.59], [-5.97, 6.25, 40.67], [-5.97, 3.68, 39.74], [-8.15, 4.96, 38.83], [-5.96, 6.24, 37.9], [-5.96, 3.67, 36.96], [-8.16, 4.96, 36.07], [-6.09, 6.29, 35.18], [-5.95, 3.49, 34.36]], "relaxed_positions_A": [[-0.45, 2.11, 6.8], [-0.45, 5.63, 6.81], [-2.66, 1.76, 7.77], [-2.66, 5.95, 7.77], [-6.34, 3.87, 7.93], [-4.15, 3.86, 7.87], [-0.17, 0.01, 8.22], [-4.08, 0.0, 8.74], [-0.66, 3.86, 9.97], [-3.27, 3.86, 10.28], [-0.9, 7.72, 10.67], [-3.09, 7.72, 10.71], [-6.22, 2.12, 11.47], [-6.22, 5.61, 11.47], [-3.77, 1.78, 11.78], [-3.77, 5.94, 11.78], [-0.49, 2.08, 13.9], [-0.49, 5.64, 13.9], [-2.94, 1.75, 14.21], [-2.94, 5.98, 14.21], [-6.37, 3.86, 15.01], [-4.19, 3.86, 15.01], [-0.02, 0.0, 15.27], [-4.0, 0.0, 15.65], [-0.73, 3.86, 17.0], [-3.3, 3.86, 17.38], [-0.91, 0.0, 17.63], [-3.09, 0.0, 17.64], [-6.22, 2.12, 18.44], [-6.22, 5.61, 18.44], [-3.77, 1.78, 18.74], [-3.77, 5.94, 18.74], [-0.49, 2.08, 20.87], [-0.49, 5.64, 20.87], [-2.94, 1.75, 21.18], [-2.94, 5.98, 21.18], [-6.37, 3.86, 21.97], [-4.19, 3.86, 21.98], [-0.02, 0.0, 22.23], [-4.0, 0.0, 22.61], [-0.73, 3.86, 23.96], [-3.3, 3.86, 24.35], [-0.91, 0.0, 24.6], [-3.09, 0.0, 24.61], [-6.22, 2.12, 25.4], [-6.22, 5.61, 25.4], [-3.77, 1.78, 25.71], [-3.77, 5.94, 25.71], [-0.49, 2.08, 27.84], [-0.49, 5.64, 27.84], [-2.9, 1.67, 28.13], [-2.96, 6.42, 28.2], [-6.21, 3.86, 28.82], [-4.04, 3.97, 28.66], [-12.75, 0.0, 28.96], [-3.99, 0.36, 29.94], [-1.71, 3.48, 32.09], [-3.99, 4.09, 31.22], [-0.82, 7.55, 31.27], [-2.99, 6.8, 31.49], [-7.94, 2.29, 32.44], [-8.08, 5.01, 33.18], [-4.73, 1.82, 33.04], [-4.57, 5.39, 33.62], [-7.01, 2.11, 6.8], [-7.01, 5.63, 6.81], [-9.21, 1.76, 7.77], [-9.22, 5.95, 7.77], [-12.9, 3.87, 7.93], [-10.71, 3.86, 7.87], [-6.73, 0.01, 8.22], [-10.64, 0.0, 8.74], [-7.22, 3.86, 9.97], [-9.83, 3.86, 10.28], [-7.46, 7.72, 10.67], [-9.65, 7.72, 10.71], [-12.78, 2.12, 11.47], [-12.78, 5.61, 11.47], [-10.33, 1.78, 11.78], [-10.33, 5.94, 11.78], [-7.05, 2.08, 13.9], [-7.05, 5.64, 13.9], [-9.5, 1.75, 14.21], [-9.5, 5.98, 14.21], [-12.93, 3.86, 15.01], [-10.74, 3.86, 15.01], [-6.58, 0.0, 15.27], [-10.56, 0.0, 15.65], [-7.28, 3.86, 17.0], [-9.86, 3.86, 17.38], [-7.47, 0.0, 17.63], [-9.65, 0.0, 17.64], [-12.78, 2.12, 18.44], [-12.78, 5.61, 18.44], [-10.33, 1.78, 18.74], [-10.33, 5.94, 18.74], [-7.05, 2.08, 20.87], [-7.05, 5.64, 20.87], [-9.5, 1.75, 21.18], [-9.5, 5.98, 21.18], [-12.93, 3.86, 21.97], [-10.74, 3.86, 21.98], [-6.58, 0.0, 22.23], [-10.56, 0.0, 22.61], [-7.28, 3.86, 23.96], [-9.86, 3.86, 24.35], [-7.47, 0.0, 24.6], [-9.65, 0.0, 24.61], [-12.78, 2.12, 25.4], [-12.78, 5.61, 25.4], [-10.33, 1.78, 25.71], [-10.33, 5.94, 25.71], [-7.05, 2.08, 27.84], [-7.05, 5.64, 27.84], [-9.56, 1.85, 28.12], [-9.48, 5.27, 28.0], [-0.07, 3.86, 29.16], [-10.88, 3.69, 29.21], [-6.17, 7.68, 28.88], [-10.22, 7.41, 29.3], [-6.75, 3.97, 30.97], [-10.25, 4.04, 31.53], [-7.68, 7.41, 31.91], [-9.87, 0.38, 31.3], [-1.57, 1.17, 33.22], [-0.29, 5.47, 32.6], [-11.7, 2.05, 33.0], [-10.9, 6.31, 32.77], [-8.14, 7.55, 45.06], [-10.33, 1.12, 44.31], [-8.14, 2.4, 43.5], [-5.96, 3.69, 42.54], [-10.33, 1.12, 41.61], [-8.15, 2.41, 40.69], [-8.15, 7.56, 39.76], [-10.34, 1.13, 38.84], [-8.15, 2.42, 37.95], [-8.17, 7.57, 37.02], [-10.32, 1.1, 36.11], [-8.17, 2.4, 35.23], [-8.09, 7.65, 34.27], [-12.52, 7.55, 45.06], [-1.58, 1.12, 44.31], [-12.52, 2.4, 43.5], [-10.33, 3.69, 42.54], [-1.59, 1.12, 41.61], [-12.52, 2.41, 40.69], [-12.52, 7.56, 39.76], [-1.59, 1.11, 38.84], [-12.52, 2.4, 37.95], [-12.5, 7.56, 36.96], [-1.59, 1.12, 36.08], [-12.55, 2.42, 35.21], [-12.39, 7.6, 34.3], [-10.33, 3.68, 45.06], [-12.51, 4.98, 44.31], [-10.33, 6.26, 43.5], [-8.14, 7.55, 42.54], [-12.52, 4.98, 41.61], [-10.33, 6.27, 40.69], [-10.33, 3.7, 39.76], [-12.52, 5.0, 38.83], [-10.33, 6.26, 37.94], [-10.35, 3.71, 36.98], [-12.52, 4.99, 36.05], [-10.27, 6.27, 35.14], [-10.34, 3.59, 34.36], [-3.77, 7.55, 45.06], [-5.96, 1.12, 44.31], [-3.77, 2.4, 43.5], [-1.59, 3.69, 42.54], [-5.96, 1.12, 41.61], [-3.77, 2.41, 40.69], [-3.78, 7.56, 39.76], [-5.96, 1.13, 38.83], [-3.77, 2.41, 37.94], [-3.78, 7.55, 36.95], [-5.97, 1.1, 36.1], [-3.72, 2.38, 35.2], [-3.86, 7.55, 34.25], [-1.59, 3.68, 45.06], [-3.77, 4.98, 44.31], [-1.59, 6.26, 43.5], [-12.52, 7.55, 42.54], [-3.77, 4.98, 41.61], [-1.59, 6.27, 40.69], [-1.59, 3.7, 39.76], [-3.78, 4.99, 38.82], [-1.59, 6.28, 37.89], [-1.58, 3.7, 37.03], [-3.74, 4.95, 36.04], [-1.54, 6.3, 35.12], [-1.59, 3.74, 34.35], [-5.96, 3.68, 45.06], [-8.14, 4.98, 44.31], [-5.96, 6.26, 43.5], [-3.77, 7.55, 42.54], [-8.15, 4.98, 41.61], [-5.96, 6.27, 40.69], [-5.96, 3.7, 39.76], [-8.14, 4.98, 38.84], [-5.96, 6.27, 37.92], [-5.95, 3.71, 36.96], [-8.16, 4.98, 36.08], [-6.1, 6.32, 35.21], [-5.93, 3.52, 34.35]], "largest_force_eV_per_A": 0.063}, "notes_on_the_results": {"warnings": ["The joined cell has rearranged, moving an atom of Ag in Ag₃AsS₄ by 2.3 Å, and another search could end elsewhere.", "The crystals have begun to react or mix, and the values include that. These atoms have lost at least half of their shortest bonds to their own crystal, and are bonded to the other: 1 As of Ag₃AsS₄ (from S to W) and 3 S of Ag₃AsS₄ (from Ag to W)."]}, "run_times": ["structure search with the learned potential PET-MAD and D3 (206 atoms): 742 s on 16 vCPUs (AMD EPYC).", "r²SCAN+rVV10 potentials and edges of a bulk crystal in our DFT code (16 atoms): 13 s on 16 vCPUs (AMD EPYC).", "HSE06 band edges of a bulk crystal in our DFT code (16 atoms): 12 s on 16 vCPUs (Intel Xeon).", "r²SCAN+rVV10 relaxation of a slab in our DFT code, 3 runs (78 to 206 atoms): 92 to 1,534 s each on 16 vCPUs (AMD EPYC, Intel Xeon).", "r²SCAN+rVV10 single point of a slab in our DFT code (206 atoms): 632 s on 60 vCPUs (AMD EPYC).", "r²SCAN+rVV10 single point of a slab in our DFT code, 2 runs (78 to 128 atoms): 141 to 244 s each on 16 vCPUs (AMD EPYC, Intel Xeon)."]}